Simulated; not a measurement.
{"material": "amorphous Ge₃₂Ga₉Se₅₉", "family": "chalcogenide glasses", "design": {"Ge": 32, "As": 0, "Sb": 0, "Si": 0, "Ga": 9, "chalcogens": {"Se": 100}}, "nominal_atomic_percent": {"Ge": 32, "Ga": 9, "Se": 59.0}, "method": "One small cell of this glass, which a learned potential quenched from the melt. r²SCAN-D3 in the DFT code relaxed the atoms without spin, in a cell whose volume the potential had set, and HSE06 was run on the result. A gap lies between a cell's highest filled and lowest empty levels at Γ. The gap without tail states leaves about four orbitals per hundred atoms out of each band. The formation energy is from the elements' crystals, with no correction. The quench is many orders of magnitude faster than any real melt's, and the glass has no hydrogen or pores, so a deposited film may be denser or lighter. This composition may crystallise or unmix when it is really melted. In tests r²SCAN-D3 lowered the potential's resting cells by 20 to 75 meV/atom, so the potential's structures are approximate.", "check_against_measurements": "None of these values has been checked against measurements.", "atoms_in_the_cell": {"Ga": 6, "Ge": 25, "Se": 46}, "shows_crystalline_order": false, "formation_energy_ev_per_atom": -0.245, "r2scan_gap_ev": 0.817, "r2scan_gap_without_tail_states_ev": 1.484, "hse06_gap_ev": 1.277, "hse06_gap_without_tail_states_ev": 1.998, "relaxation": {"converged": true, "steps": 13, "energy_change_ev": -2.654, "largest_force_left_ev_per_angstrom": 0.043}, "structure_from_the_learned_potential": {"cubic_cell_side_angstrom": 12.931, "positions_angstrom": {"Ga": [[3.116, 2.167, 2.148], [1.673, 0.96, 12.114], [10.781, 3.656, 12.094], [1.048, 2.607, 5.391], [6.818, 11.583, 6.883], [12.192, 11.804, 9.336]], "Ge": [[0.34, 6.55, 0.308], [8.63, 6.016, 7.029], [3.193, 9.581, 7.234], [6.415, 5.57, 5.646], [11.141, 3.999, 4.908], [9.79, 5.555, 1.673], [8.468, 1.899, 12.874], [10.122, 9.529, 7.449], [4.453, 2.887, 5.664], [0.565, 5.392, 10.847], [6.152, 10.088, 0.352], [8.732, 11.656, 1.645], [7.103, 9.358, 9.362], [8.015, 0.739, 9.498], [10.899, 0.104, 6.284], [3.061, 12.588, 4.996], [2.571, 11.58, 1.802], [7.214, 8.181, 2.913], [1.678, 9.143, 3.899], [10.308, 7.0, 9.858], [3.361, 4.409, 12.382], [7.816, 2.4, 6.332], [10.856, 8.719, 2.327], [2.151, 10.934, 10.926], [3.314, 7.314, 10.176]], "Se": [[3.502, 9.328, 2.46], [0.082, 4.513, 6.383], [2.524, 5.761, 1.17], [4.817, 5.634, 10.949], [8.238, 1.031, 2.121], [7.794, 9.306, 6.816], [12.915, 7.663, 3.017], [8.482, 4.369, 12.683], [10.577, 1.291, 12.034], [8.014, 6.187, 9.348], [11.556, 0.968, 8.365], [6.762, 7.688, 0.668], [4.778, 8.286, 8.497], [11.39, 4.57, 9.937], [0.066, 11.941, 11.676], [6.942, 10.616, 2.948], [10.965, 7.265, 7.361], [2.626, 8.813, 11.916], [8.345, 10.894, 12.397], [12.034, 4.419, 1.115], [4.747, 2.902, 0.587], [1.478, 6.513, 8.936], [1.072, 11.532, 4.048], [9.716, 3.665, 7.08], [2.733, 3.766, 3.924], [6.246, 11.801, 9.188], [9.333, 7.839, 3.981], [10.26, 10.372, 9.637], [6.897, 3.499, 4.378], [6.69, 1.287, 11.508], [4.521, 4.942, 6.963], [4.624, 10.888, 5.773], [10.964, 11.105, 2.268], [3.663, 12.569, 11.73], [6.469, 2.277, 8.219], [8.437, 0.134, 5.667], [5.444, 7.219, 4.196], [1.925, 8.037, 5.974], [1.63, 10.958, 8.582], [10.361, 7.614, 0.283], [11.477, 10.726, 5.933], [1.842, 3.187, 10.931], [4.346, 0.235, 3.047], [2.422, 1.152, 6.76], [1.004, 1.421, 1.405], [11.933, 1.447, 4.496]]}}, "structure_relaxed_by_dft": {"cubic_cell_side_angstrom": 12.931, "positions_angstrom": {"Ga": [[2.977, 2.146, 2.113], [1.56, 1.008, 12.032], [10.762, 3.812, 12.019], [1.014, 2.448, 5.493], [6.86, 11.571, 6.859], [12.006, 11.81, 9.462]], "Ge": [[0.318, 6.626, 0.218], [8.676, 6.162, 6.978], [3.523, 9.804, 7.47], [6.29, 5.528, 6.12], [11.212, 4.1, 5.145], [9.741, 5.439, 1.737], [8.481, 1.818, 12.756], [10.216, 9.65, 7.504], [4.416, 2.796, 5.478], [0.645, 5.418, 10.941], [5.955, 9.924, 0.68], [8.732, 11.506, 1.523], [7.113, 8.997, 9.315], [7.831, 0.7, 9.383], [10.926, 0.21, 6.369], [3.231, 12.443, 4.939], [2.601, 11.462, 1.688], [7.237, 8.075, 3.142], [1.749, 9.083, 3.992], [10.634, 7.308, 9.939], [3.482, 4.412, 12.426], [7.718, 2.571, 6.408], [10.824, 8.654, 2.341], [1.998, 11.0, 10.561], [3.588, 7.297, 10.089]], "Se": [[3.372, 9.164, 2.318], [0.188, 4.284, 6.684], [2.513, 5.865, 1.019], [4.987, 5.614, 11.004], [8.377, 0.902, 2.043], [7.894, 9.31, 6.813], [12.748, 7.738, 3.492], [8.436, 4.268, 12.651], [10.608, 1.429, 11.832], [8.252, 6.522, 9.402], [11.548, 1.013, 8.446], [6.536, 7.5, 0.991], [5.05, 7.837, 8.225], [11.498, 4.747, 9.91], [0.026, 11.9, 11.714], [7.081, 10.562, 3.049], [11.374, 7.63, 7.489], [3.278, 9.175, 11.557], [8.062, 10.715, 12.408], [12.056, 4.504, 1.012], [4.744, 2.87, 0.698], [1.593, 6.593, 9.073], [1.213, 11.493, 3.948], [9.659, 3.712, 7.155], [2.454, 3.601, 3.909], [6.04, 11.846, 8.989], [9.431, 7.746, 4.067], [9.959, 10.546, 9.647], [6.956, 3.714, 4.468], [6.663, 1.157, 11.492], [4.078, 4.849, 6.746], [4.867, 10.746, 5.486], [10.982, 11.01, 2.135], [3.421, 12.842, 11.03], [6.313, 2.436, 8.221], [8.443, 0.279, 5.738], [5.531, 7.248, 4.554], [2.218, 8.175, 6.066], [0.915, 10.595, 8.51], [10.1, 7.576, 0.398], [11.405, 10.882, 5.872], [1.984, 3.268, 10.825], [4.325, 0.209, 2.949], [2.434, 0.87, 6.705], [0.913, 1.355, 1.307], [11.78, 1.523, 4.537]]}}, "run_times": ["a learned potential's quench at 0.5 K/ps in LAMMPS, 4 melts to a run, 4 runs (400 atoms): 9,061 to 9,252 s each on 4 vCPUs (AMD EPYC).", "a learned potential's quench of 6 small cells in LAMMPS (82 atoms): 373 s on 4 vCPUs (AMD EPYC).", "r²SCAN-D3 relaxation, 6 runs (77 to 82 atoms): 92 to 329 s each on 16 vCPUs (AMD EPYC, Intel Xeon).", "r²SCAN-D3 single point, 6 runs (77 to 82 atoms): 9 to 16 s each on 16 vCPUs (AMD EPYC).", "HSE06 single point, 6 runs (77 to 82 atoms): 28 to 50 s each on 16 vCPUs (AMD EPYC, Intel Xeon)."]}